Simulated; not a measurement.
{"formula": "Ni3Pd3Sn2", "space_group": "Pmmm", "property": "Bader charges", "method": {"name": "r²SCAN, with Bader's analysis of the density", "program": "our DFT code", "known_error": "In our tests on over 100 crystals, our DFT code's and VASP's mean charges of an element differed by 0.01 e in the median, and by about 0.3 e at most, in perchlorates, where our DFT code's match a calculation with all the electrons."}, "notes": ["Sites are numbered by element in the order of the structure's list, and are given only where an element's atoms differ by 0.05 e or more.", "A Bader charge is not an oxidation state: in a salt it's usually smaller, and in an alloy it also counts how the atoms share the space.", "Our own script averages the atoms' charges, and gives any maximum of the density on a bond between two like atoms of a non-metal or metalloid to those atoms.", "Electrons between the atoms, as in an electride, count as an atom's unless the density has a maximum there.", "The values leave out spin–orbit coupling."], "values": {"mean_charges_e": {"Ni": -0.04, "Pd": -0.45, "Sn": 0.73}, "charges_of_unlike_sites_e": {"Ni1": -0.07, "Ni2": 0.02, "Ni3": -0.07}, "mean_basin_volumes_Å3": {"Ni": 12.0, "Pd": 16.1, "Sn": 15.3}}, "structure": {"cell": {"a": 3.877, "b": 3.882, "c": 7.628}, "sites": [["Ni", "1a", 0, 0, 0], ["Ni", "1c", 0, 0, 0.5], ["Ni", "1f", 0.5, 0.5, 0], ["Pd", "1h", 0.5, 0.5, 0.5], ["Pd", "2r", 0, 0.5, 0.2392], ["Sn", "2s", 0.5, 0, 0.2425]], "relaxed_in": "r²SCAN", "starting_structure": "a guess, made by putting other elements into another crystal's structure, and relaxing or resizing it with learned potentials"}, "ground_state": {"method": "r²SCAN", "program": "our DFT code", "energy_above_hull_meV_per_atom": 63, "magnetic_order": "none"}, "run_times": {"this_property": ["Our DFT code, r²SCAN single point with Bader charges (8 atoms, 800 k-points): 45 s on 4 vCPUs (AMD EPYC)."]}}